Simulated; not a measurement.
{"material": "amorphous Ge₂₂As₁₉Si₁₅Se₄₄", "family": "chalcogenide glasses", "design": {"Ge": 22, "As": 19, "Sb": 0, "Si": 15, "Ga": 0, "chalcogens": {"Se": 100}}, "nominal_atomic_percent": {"Ge": 22, "As": 19, "Si": 15, "Se": 44.0}, "method": "One small cell of this glass, which a learned potential quenched from the melt. r²SCAN-D3 in the DFT code relaxed the atoms without spin, in a cell whose volume the potential had set, and HSE06 was run on the result. A gap lies between a cell's highest filled and lowest empty levels at Γ. The gap without tail states leaves about four orbitals per hundred atoms out of each band. The formation energy is from the elements' crystals, with no correction. The quench is many orders of magnitude faster than any real melt's, and the glass has no hydrogen or pores, so a deposited film may be denser or lighter. This composition may crystallise or unmix when it is really melted. In tests r²SCAN-D3 lowered the potential's resting cells by 20 to 75 meV/atom, so the potential's structures are approximate.", "check_against_measurements": "None of these values has been checked against measurements.", "atoms_in_the_cell": {"As": 14, "Ge": 17, "Se": 34, "Si": 12}, "shows_crystalline_order": false, "formation_energy_ev_per_atom": -0.178, "r2scan_gap_ev": 0.63, "r2scan_gap_without_tail_states_ev": 1.609, "hse06_gap_ev": 0.983, "hse06_gap_without_tail_states_ev": 2.039, "relaxation": {"converged": true, "steps": 11, "energy_change_ev": -1.859, "largest_force_left_ev_per_angstrom": 0.041}, "structure_from_the_learned_potential": {"cubic_cell_side_angstrom": 12.939, "positions_angstrom": {"As": [[11.352, 10.757, 7.374], [0.171, 3.713, 4.28], [5.364, 0.036, 9.103], [10.879, 4.165, 1.495], [5.747, 3.865, 7.924], [7.11, 3.63, 9.998], [3.821, 0.834, 7.376], [6.181, 1.493, 7.25], [7.37, 11.592, 6.102], [0.185, 1.21, 1.608], [0.631, 8.321, 4.207], [3.918, 11.016, 4.234], [11.44, 2.354, 3.068], [11.881, 6.945, 3.129]], "Ge": [[9.039, 10.029, 6.987], [7.135, 6.001, 10.581], [11.246, 2.952, 12.346], [5.952, 10.848, 7.972], [3.936, 0.139, 0.5], [5.067, 12.633, 2.703], [0.236, 5.047, 2.09], [11.881, 8.792, 5.93], [6.581, 8.88, 1.295], [0.868, 9.875, 2.304], [7.627, 9.344, 9.076], [9.515, 2.885, 10.552], [3.878, 9.468, 7.561], [3.556, 2.964, 8.597], [9.405, 6.386, 6.83], [12.803, 12.057, 2.871], [6.237, 10.213, 4.445]], "Se": [[6.63, 7.194, 8.559], [10.425, 10.407, 11.699], [12.83, 8.257, 9.746], [7.022, 4.561, 1.979], [8.975, 8.206, 1.485], [6.529, 7.808, 4.402], [4.405, 4.735, 4.865], [5.935, 1.597, 3.928], [3.48, 2.691, 10.954], [3.471, 7.442, 2.383], [3.26, 7.41, 6.38], [0.346, 3.786, 11.385], [12.07, 6.495, 6.909], [3.652, 3.593, 1.42], [6.251, 0.706, 12.567], [9.39, 0.621, 9.758], [3.586, 8.737, 9.863], [9.41, 6.62, 11.144], [10.067, 1.13, 6.114], [5.259, 6.339, 12.091], [4.025, 10.522, 0.292], [11.596, 0.631, 12.819], [10.836, 3.783, 8.566], [0.201, 8.383, 0.491], [9.427, 4.794, 4.968], [10.553, 11.55, 3.509], [9.564, 8.435, 5.176], [0.055, 0.925, 8.677], [7.067, 9.601, 11.652], [7.144, 11.217, 2.387], [1.035, 11.273, 11.161], [1.648, 4.261, 7.974], [1.83, 10.757, 7.528], [0.589, 12.773, 5.054]], "Si": [[1.603, 9.763, 9.567], [0.075, 3.155, 9.215], [4.396, 7.011, 4.452], [12.539, 9.57, 11.602], [5.246, 3.602, 3.071], [5.503, 4.367, 0.284], [11.355, 12.259, 5.53], [10.822, 1.439, 8.229], [5.676, 2.68, 11.633], [9.049, 8.628, 12.214], [11.585, 5.414, 4.898], [3.262, 9.778, 2.297]]}}, "structure_relaxed_by_dft": {"cubic_cell_side_angstrom": 12.939, "positions_angstrom": {"As": [[11.287, 10.625, 7.656], [0.385, 3.736, 4.529], [4.876, 12.906, 9.027], [11.015, 4.121, 1.692], [5.649, 3.774, 7.668], [7.199, 3.563, 9.541], [3.54, 0.846, 7.152], [5.959, 1.339, 7.231], [7.351, 11.553, 6.004], [0.385, 1.185, 1.975], [0.518, 8.275, 4.348], [3.962, 11.089, 4.086], [11.612, 2.383, 3.336], [11.712, 6.946, 3.282]], "Ge": [[8.922, 10.01, 7.172], [7.163, 5.937, 10.268], [11.565, 2.969, 12.585], [5.659, 10.943, 7.691], [3.973, 0.122, 0.125], [5.032, 12.692, 2.404], [0.348, 5.152, 2.283], [11.774, 8.805, 6.041], [6.467, 8.707, 1.26], [0.74, 9.917, 2.513], [7.152, 9.342, 8.86], [9.532, 3.01, 11.162], [3.71, 9.453, 7.397], [3.48, 2.987, 8.433], [9.507, 6.232, 7.135], [12.695, 12.084, 3.123], [6.275, 10.325, 4.192]], "Se": [[6.437, 7.112, 8.307], [10.429, 10.382, 11.434], [0.051, 7.958, 10.148], [7.195, 4.289, 1.753], [8.891, 8.212, 1.184], [6.604, 7.912, 3.94], [4.581, 4.836, 4.558], [5.527, 1.609, 3.897], [3.608, 2.557, 10.763], [3.292, 7.522, 2.232], [3.55, 7.361, 6.232], [0.553, 4.08, 11.644], [12.134, 6.56, 7.067], [3.743, 3.73, 1.092], [6.378, 0.653, 12.281], [9.5, 0.684, 10.23], [3.672, 8.713, 9.693], [9.398, 6.747, 10.731], [10.17, 1.13, 6.546], [5.565, 6.396, 11.994], [3.931, 10.454, 0.161], [11.986, 0.664, 0.08], [10.868, 3.801, 8.998], [0.038, 8.511, 0.695], [9.569, 4.594, 5.318], [10.437, 11.648, 3.849], [9.433, 8.329, 5.477], [0.189, 1.141, 9.04], [7.082, 9.759, 11.228], [7.129, 11.301, 2.165], [0.967, 11.247, 11.049], [1.64, 4.517, 8.166], [1.51, 10.407, 7.505], [0.573, 12.686, 5.295]], "Si": [[1.577, 9.571, 9.63], [0.206, 3.394, 9.535], [4.451, 7.081, 4.148], [12.526, 9.572, 11.703], [5.282, 3.571, 2.759], [5.702, 4.313, 0.017], [11.357, 12.225, 5.865], [10.889, 1.472, 8.673], [5.837, 2.648, 11.319], [8.992, 8.676, 11.932], [11.712, 5.359, 5.02], [3.142, 9.873, 2.198]]}}, "run_times": ["a learned potential's quench at 0.5 K/ps in LAMMPS, 4 melts to a run, 4 runs (400 atoms): 6,859 to 6,954 s each on 4 vCPUs (AMD EPYC).", "a learned potential's quench of 6 small cells in LAMMPS (82 atoms): 356 s on 4 vCPUs (AMD EPYC).", "r²SCAN-D3 relaxation, 6 runs (77 to 82 atoms): 89 to 296 s each on 16 vCPUs (AMD EPYC, Intel Xeon).", "r²SCAN-D3 single point, 6 runs (77 to 82 atoms): 9 to 18 s each on 16 vCPUs (AMD EPYC, Intel Xeon).", "HSE06 single point, 6 runs (77 to 82 atoms): 23 to 42 s each on 16 vCPUs (AMD EPYC, Intel Xeon)."]}